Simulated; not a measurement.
{"formula": "Zn3(OH)2F4", "space_group": "Pnnm", "property": "effective masses", "method": {"name": "r²SCAN without spin–orbit coupling or phonons, as the bare bands' conductivity masses, averaged over each edge's carriers at 300 K", "program": "The DFT code and BoltzTraP2 26.3.1", "known_error": "We have no test on bands as narrow as its holes', whose masses depend strongly on the functional, and whose real carriers often hop as small polarons, while in our tests the electrons' masses of 12 semiconductors were 8% off HSE06's."}, "notes": ["A carrier's mass is the harmonic mean over directions.", "The distance to the next band is the least at one k-point, among the states within 0.1 eV of the edge.", "Coordinates of k are in the reciprocal axes of the conventional cell.", "The remaining notes are on the crystal's structure and ground state.", "The gap in r²SCAN is typically 20 to 30% too narrow, by our tests."], "values": {"electron_mass_mₑ": 0.43, "electron_masses_by_direction_mₑ": {"along b": 0.41, "along c": 0.42, "along a": 0.47}, "electron_density_of_states_mass_mₑ": 0.43, "effective_density_of_conduction_states_at_300_K_per_cm3": 7e+18, "conduction_bottom_at": "Γ", "distance_to_the_next_conduction_band_eV": 2.34, "hole_mass_mₑ": 5.1, "hole_masses_by_direction_mₑ": {"along c": 2.6, "along b": 9.6, "along a": 10}, "hole_density_of_states_mass_mₑ": 12, "effective_density_of_valence_states_at_300_K_per_cm3": 1.1e+21, "valence_top_at": "zone-boundary point k = (0.5, 0.5, 0.5)", "distance_to_the_next_valence_band_eV": 0.0}, "structure": {"cell": {"a": 4.63, "b": 5.325, "c": 8.856}, "sites": [["Zn", "2a", 0, 0, 0], ["Zn", "4f", 0, 0.5, 0.1777], ["O", "4g", 0.2049, 0.3238, 0], ["H", "4g", 0.4118, 0.2987, 0], ["F", "8h", 0.2376, 0.3246, 0.3363]], "relaxed_in": "r²SCAN", "starting_structure": "a guess, made by putting other elements into another crystal's structure, and relaxing or resizing it with learned potentials"}, "ground_state": {"method": "r²SCAN", "program": "dft", "energy_above_hull_meV_per_atom": 4, "magnetic_order": "none"}, "notes_on_the_results": {"notes": ["Two bands meet at the valence top, to within 5 meV.", "The remaining notes are on the crystal's structure and ground state.", "The crystal's relaxation began in space group P2_1/c with 22 atoms in the primitive cell, and ended within 0.03 Å of the higher symmetry of space group Pnnm."]}, "run_times": {"this_property": ["r²SCAN single point with band energies, 5 runs (22 atoms, 48 k-points): from 8 s (bands at 263 k-points) to 27 s (bands at 320 k-points) on 16 vCPUs, summing to 76 s.", "r²SCAN single point with band energies, 2 runs (22 atoms, 48 k-points): 12 s (bands at 1 k-point) and 24 s (bands at 23 k-points) on 4 vCPUs (Intel Xeon).", "BoltzTraP2, band interpolation and Boltzmann transport (22 atoms, 5 bands, 620 irreducible k-points): 25 s on 4 vCPUs (AMD EPYC).", "Together these used 24 vCPU-minutes."]}}